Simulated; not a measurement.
{"reaction": "Ru(C2H5)Cp(CO)2 + Si(OH)(OSiH3)3 → Ru(OSi(OSiH3)3)Cp(CO)2 + C2H6", "site": "Si(OH)(OSiH3)3 stands for a lone silanol. The surface is silica.", "what": "Exchange. It breaks Ru–C and H–O, and makes Ru–O and H–C.", "abbreviations": {"Cp": "cyclopentadienyl, C5H5"}, "about": "In area-selective deposition, unwanted growth often starts at a few sites or flaws of the surface that should stay bare. This is one first reaction at such a site, of a precursor, a fragment of one, an inhibitor, a co-reactant or a by-product. The second reactant is a small molecule that stands for one site of a surface, and its other groups only cap the bonds that would go on into the solid. It's free in the gas, so it lacks the solid's stiffness, crowding and neighbouring sites, and a cap that bends round and binds can set a value or a trend. Each molecule is taken as a monomer, though some dimerise, as many of Al's do. The entropies and rates are those of two free molecules, so they don't give a chance of sticking to a surface. The reaction was listed by rule, so the same pair may react faster in another way, and its molecules may never have been made. A complex may be held by a cap, and needn't be the lowest. Formulas show which atoms were joined at the start, and no multiple bonds.", "method": {"program": "PySCF 2.15.1, in Gaussian basis sets with density fitting. Elements beyond Kr have scalar-relativistic core potentials, and lighter ones no relativity.", "search": "The learned potential OrbMol-v2 searched each molecule's shapes, conformers and spins. It sought the path from random guesses with the bonds half made, and by drawing the free molecules together, and followed each saddle down on both sides. Isomers of one complex are taken to interconvert freely.", "structures": "The lowest few forms of each molecule and the lowest path's saddles were relaxed in ωB97X-D3(BJ), in def2-TZVP with def2-SVP on C and H. So were that path's intermediates, and the reactants' complex and the deepest one where the potential binds them by over 34 kJ/mol, in one whole spin. That functional also gave the harmonic vibrations (by finite differences), the dipoles, the Mayer bond orders and the Hirshfeld charges, whose free atoms are spherical, spin-restricted Hartree–Fock ones.", "energies": "Single points on those structures in def2-TZVPD, with no counterpoise correction. ωB97M-V is the main method, and each molecule has the spin that is lowest in it. Open shells are unrestricted, and so is a singlet saddle, pair's complex or molecule with a partly filled d shell, where ωB97X-D3(BJ) finds that lower. Those states were tested for stability only in that functional, from which the others start. The d⁰ molecules of Cr, Ru and Os were tested too, unless a doubt says otherwise, but are taken as open shells only where all four functionals prefer that by 8 kJ/mol or more, since exact exchange favours it. Other singlet molecules are restricted and untested. r²SCAN has no exact exchange, and usually puts barriers too low. Spin–orbit coupling is left out, but for the levels of free O, OH and halogen atoms, which are from separate first-order PBE0 runs in our DFT code.", "thermal_terms": "Ideal gases at 1 bar, of rigid rotors with unscaled harmonic vibrations, each in one conformer. The entropy of modes under about 100 cm⁻¹ is damped by Grimme's formula. All the methods share these terms.", "rates": "Transition-state theory from the free reactants over each saddle, with Eckart's tunnelling. That is in series with their meeting, as hard spheres 5 Å across, and with the products' parting, by detailed balance with such a meeting (or for a single product, with its falling apart at kT/h). They're forward rates, in the limit of high pressure, with any complex in a steady state. An error of 10 kJ/mol changes one eightfold at 300 °C. The shared entropies' error can be tenfold too, and isn't in the spread."}, "known_errors": ["Against measurements on small molecules, ωB97M-V missed three of our five marks. Its reaction enthalpies are off by 7 kJ/mol on average (8%) in 27 cases with no transition metal, which passed, and by 20 (24%) in 14 with one, which missed. Its 16 rates of abstraction are off threefold on average, which passed. Its 12 other rates are off twentyfold, and their changes between like cases by 106%, which missed. The worst are its only two of transition metals: Ti(NMe2)4 with NH3 is ten million times too slow, for no known reason, and Fe(CO)4 with H2, which changes spin, 20,000 times too fast. Its 20 activation energies are off by 7 kJ/mol (42%), which missed. In that order CCSD(T), which lacks that Ti case, is off by 6%, 16%, elevenfold, eightfold and 21%. Four more cases have no calculated rate. Nearly all the rates are of silanes and germanes, and none is of Mo, W, Ru, Rh or Ir, nor of an exchange between centres, a silylation, an addition to an oxo or a transfer of O.", "DFT refines only the potential's lowest saddle for a stage, unless that fails. ", "No site's model was checked against a measurement on a surface. So a small difference between two sites may be chance."], "molecules": {"Ru(C2H5)Cp(CO)2": {"spin": "singlet", "reacting_bonds": ["Ru–C 2.13 Å, order 0.91"], "charges_e": ["Ru +0.33"], "dipole_D": 2.94, "symmetry_number": 1}, "Si(OH)(OSiH3)3": {"spin": "singlet", "reacting_bonds": ["H–O 0.96 Å, order 0.93"], "dipole_D": 0.85, "symmetry_number": 1}, "Ru(OSi(OSiH3)3)Cp(CO)2": {"spin": "singlet", "reacting_bonds": ["Ru–O 2.06 Å, order 0.58"], "charges_e": ["Ru +0.40"], "dipole_D": 5.87, "symmetry_number": 1}, "C2H6": {"spin": "singlet", "reacting_bonds": ["H–C 1.10 Å, order 0.98"], "dipole_D": 0.0, "symmetry_number": 6}}, "reaction_enthalpy_at_298_K_kJ_mol": {"ωB97M-V": -32.1, "PW6B95-D3(BJ)": -33.4, "PBE0-D3(BJ)": -19.0, "r²SCAN-D4": -20.0, "range": "14.4 kJ/mol, 55% of their mean size", "signs": "agree"}, "of_which_zero_point_kJ_mol": 0.5, "reaction_entropy_at_298_K_J_mol_K": -60.1, "ωB97M-V_reaction_free_energy_at_1_bar_kJ_mol": {"100 °C": -9.3, "200 °C": -2.5, "300 °C": 4.4, "400 °C": 11.5}, "doubts": ["Some of these results are doubtful; see the notes after them."], "notes_on_the_results": {"doubts": ["DFT didn't confirm the potential's lowest saddle for a stage of the singlet path, so the one given is from its next, which was up to 39 kJ/mol higher."]}, "run_times": ["search over shapes, conformers and spins, with the learned potential OrbMol-v2, 3 runs (8 to 22 atoms): 12 to 219 s each on 4 vCPUs (AMD EPYC).", "ωB97X-D3(BJ) relaxations and vibrations, and single points in four functionals, in PySCF (22 atoms): 4,046 s on 8 vCPUs (AMD EPYC).", "ωB97X-D3(BJ) relaxations and vibrations, and single points in four functionals, in PySCF (18 atoms): 841 s on 16 vCPUs (AMD EPYC).", "search over shapes, conformers and spins, with the learned potential OrbMol-v2 (32 atoms): 332 s on 16 vCPUs (AMD EPYC).", "ωB97X-D3(BJ) relaxations and vibrations, and single points in four functionals, in PySCF (32 atoms): 15,145 s on 32 vCPUs (AMD EPYC).", "ωB97X-D3(BJ) relaxations and vibrations, and single points in four functionals, in PySCF (8 atoms): 34 s on 4 vCPUs (AMD EPYC).", "search for a reaction's path, with the learned potential OrbMol-v2, 3 runs (40 atoms): 3,230 to 4,551 s each on 16 vCPUs (AMD EPYC).", "ωB97X-D3(BJ) saddle search and vibrations, and single points in four functionals, in PySCF, 2 runs (40 atoms): 14,332 to 50,429 s each on 32 vCPUs (AMD EPYC, Intel Xeon).", "ωB97X-D3(BJ) relaxation of a complex, its vibrations, and single points in four functionals, in PySCF (40 atoms): 21,700 s on 32 vCPUs (AMD EPYC).", "ωB97X-D3(BJ) relaxation of a complex, in PySCF (40 atoms): 17,808 s on 32 vCPUs (AMD EPYC)."]}